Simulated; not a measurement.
{"material": "R3m NiS(02-21) on I4mm BaSrTi₂O₆(110) [perovskite (100)]", "family": "metals on semiconductors and insulators", "design": {"substrate": "BaSrTi2O6", "film": "NiS", "fit": 1}, "method": "One abrupt interface between two stoichiometric slabs in vacuum, at 0 K, with the film strained to the substrate. Indices are on the axes of each space group's standard setting. Each crystal was relaxed beforehand in r²SCAN+rVV10 in VASP. The learned potential PET-MAD ranked its faces and endings, and with D3 chose the arrangement, and but for magnetic metals and some other magnets set the film's thinning and inner displacements and each slab's far face, which DFT holds as they are. r²SCAN+rVV10 in our DFT code (PAW, 480 eV, dipole correction) relaxed up to 6 Å on each side of the interface, and the same atoms of each slab alone, for up to three pairs of endings. The values are those of the pair with the highest work of separation less the cost of its two cuts, which is the potential's less what the bare slabs gain in DFT. Band edges are those of the unstrained bulk crystals in HSE06, plus any spin–orbit shift from r²SCAN in VASP, lined up by the atoms' potentials in each slab's middle, and followed to the interface along any field there.", "check_against_measurements": {"summary": "The barriers were compared with published measurements on 249 pairs, whatever face was measured and with a pair's two barriers related by its measured gap, and were 0.45 eV off for electrons and 0.53 for holes (root mean square), with the largest misses on wide gaps. Their differences between two substrates under one metal beat predicting none, though for electrons only narrowly without the gaps of over 5 eV, but those between two metals on one substrate didn't: they were 0.44 eV off against 0.38, though 70% of those measured at 0.2 eV or more had the right sign. The works were compared with those of 62 pairs, mostly from liquid drops on ceramics or glass and then raised by 28% (the median by which the solid metals' calculated surface energies exceed their liquids' measured surface tensions), and were 0.76 J/m² too high on average, most of all on nitrides, SiC and diamond, and their differences were worse than predicting none (1.04 against 0.54 J/m²). The dipole is unchecked. Where two metals' barriers were calculated to differ by 0.65 eV or more, the measured difference was typically a third of that, so a ranking of metals is the calculation's, and may not hold in real contacts. The 25 electron barriers that were calculated at 0.6 eV or less, with 1.5 eV or more for holes, were 0.5 eV too low on average. About a fifth of the library was added after this comparison: most of its magnets, ordered alloys and semimetals, every crystal of over 24 atoms, and those with Pr, Nd or a noble gas. Eleven electron barriers with those metals, seven of them Cr's, were then 0.77 eV off, or 0.43 without Cr on BN, which was 2.2 eV too low. Three more were stopped unfinished.", "properties": {"electron barrier": {"bar": "missed, with an error in a change of substrate of 0.63 eV, against a bar of 0.40 and 1.31 for predicting no change", "least_change_taken_as_resolved": "0.65 eV"}, "hole barrier": {"bar": "missed, with an error in a change of substrate of 0.80 eV, against a bar of 0.40 and 1.71 for predicting no change", "least_change_taken_as_resolved": "0.8 eV"}}, "failed": {"a barrier's change between two metals on one substrate": "an error of 0.44 eV, against a bar of 0.40 and 0.38 for predicting no change", "work of separation": "an error in a change of 1.04 J/m², against a bar of 0.45 and 0.54 for predicting no change"}}, "known_limit": "Against measurements of liquid metals on crystals with a gap, this method's works of separation did worse than predicting no change. They are those of ideal, clean faces, and can be many times the measured ones, above all on diamond, SiC and nitrides. Our DFT code often warns that a k-mesh, which is shifted off Γ, lacks the crystal's symmetry. For 107 bulk crystals with that warning, the HSE06 gaps were within 0.1 eV of VASP's. Its effect on the slabs is untested.", "warnings": ["BaSrTi₂O₆ is a small ordered cell, which stands for a crystal whose mixed atoms are usually disordered. Its gap and band edges may differ from a random one's by a few tenths of an eV.", "Nothing tests how far the two crystals would react in time, or whether this interface could be grown. Other faces, endings or oxygen contents can give very different values."], "caution": "Some of these results are doubtful; see the notes after them.", "substrate": {"formula": "BaSrTi2O6", "space_group": "I4mm", "lattice_lengths_A": [5.577, 5.577, 7.928], "face": "(110)", "cells_in_the_ending": 1, "outer_planes_before_relaxing": "Ti₂O₄, BaSrO₂ at 2.0 Å", "on_the_relaxed_bare_face": "each element's outermost atom lies at a depth of 0.0 Å for O, 0.1 Å for Ti, 1.8 Å for Sr and 1.9 Å for Ba", "hse06_gap_eV": 3.31, "r2scan_rvv10_gap_without_spin_orbit_coupling_eV": 2.23, "spin_orbit_coupling_included": true, "bare_ionisation_energy_eV": 7.32, "bare_electron_affinity_eV": 4.01}, "film": {"formula": "NiS", "space_group": "R3m", "lattice_lengths_A": [9.471, 9.471, 3.118], "face": "(02-21)", "cells_in_the_ending": 1, "outer_planes_before_relaxing": "Ni, S₂ at 0.9 Å, Ni₂ at 1.2 Å, S at 1.7 Å", "on_the_relaxed_bare_face": "each element's outermost atom lies at a depth of 0.0 Å for S and 0.7 Å for Ni", "note": "The lattice lengths are the unstrained crystal's, and the bare levels the strained film's.", "bare_work_function_eV": 5.37}, "fit": "3 cells of NiS(02-21) on 3 of BaSrTi₂O₆(110), with [10-1-2] along [1-11], in 93.8 Å² and 240 atoms; the film is strained by +0.7% and −4.6% in the plane and +2.0% along its normal", "values": {"electron_barrier_eV": 0.35, "hole_barrier_eV": 2.95, "work_of_separation_J_per_m2": 0.73, "shortest_distance_across_A": 1.86, "interface_dipole_eV": 1.01}, "standard_errors": {"electron_barrier_eV": 0.2, "hole_barrier_eV": 0.2, "interface_dipole_eV": 0.2}, "definitions": {"electron_barrier_eV": "The substrate's conduction edge less the Fermi level.", "hole_barrier_eV": "The Fermi level less the substrate's valence edge.", "work_of_separation_J_per_m2": "The energy to part the interface into two relaxed slabs, with the film still strained.", "shortest_distance_across_A": "The shortest distance between an atom of the substrate and one of the film.", "interface_dipole_eV": "How far joining raises the film's levels against the substrate's, from where a common vacuum level puts them.", "standard_errors": "Rough allowances for tied endings, a field in a slab, charge in r²SCAN's bands or a semimetal's gap on the k-mesh. They aren't statistical, and leave out the method's own error."}, "search": ["the learned potential PET-MAD, with D3's dispersion, relaxed 32 placings of 2 pairs of endings, and has a work of separation of 0.77 J/m² for this one", "BaSrTi₂O₆ ends, before relaxing and in one cell of its face, in Ti₂O₄, BaSrO₂ at 2.0 Å", "NiS ends, before relaxing and in one cell of its face, in Ni, S₂ at 0.9 Å, Ni₂ at 1.2 Å, S at 1.7 Å", "BaSrTi₂O₆'s indices are on its ordered cell's axes, and its (110) is the (100) face of its parent perovskite"], "other_endings": ["in the same DFT with BaSrTi₂O₆ ending in BaSrO₂, Ti₂O₄ at 2.0 Å, which ranks 0.07 J/m² behind: electron barrier 2.34 eV, hole barrier 0.97 eV, dipole +2.16 eV and work of separation 0.67 J/m², with a bare ionisation energy of 4.18 eV for BaSrTi₂O₆ and Ni–O nearest across (its joined cell's furthest atom, of Ni, moved 1.13 Å; less sure, for a field in a slab)"], "bonding": "shortest distance across 1.86 Å (Ni–O, the film's atom first); contacts within 1.17 times their covalent radii and 0.7 Å of both atoms' shortest: Ni–O 4.3 per nm² at 1.86–1.96 Å, S–Ti 3.2 per nm² at 2.57–3.08 Å, Ni–Ti 1.1 per nm² at 3.30 Å", "structure": {"cell_A": [[5.592, 0.0, 0.0], [-0.087, 16.774, 0.0], [0.0, 0.0, 44.8]], "symbols": "Ba Sr O O O Ti Ti O O O Ba Sr O O O Ti Ti O O O Ba Sr O O O Ti Ti O O O Ba Sr O O O Ti Ti O O O Ba Sr O O O Ti Ti O O O Ba Sr O O O Ti Ti O O O Ba Sr O O O Ti Ti O O O Ba Sr O O O Ti Ti O O O Ba Sr O O O Ti Ti O O O Ba Sr O O O Ti Ti O O O Ba Sr O O O Ti Ti O O O Ba Sr O O O Ti Ti O O O Ba Sr O O O Ti Ti O O O Ba Sr O O O Ti Ti O O O Ba Sr O O O Ti Ti O O O S Ni Ni S S Ni S Ni Ni S S Ni S Ni Ni S S Ni S Ni Ni S S Ni S Ni Ni S S Ni S Ni Ni S S Ni S Ni Ni S S Ni S Ni Ni S S Ni S Ni Ni S S Ni S Ni Ni S S Ni S Ni Ni S S Ni S Ni Ni S S Ni S Ni Ni S S Ni S Ni Ni S S Ni S Ni Ni S S Ni", "substrate_atoms": 150, "positions_from_the_learned_potential_A": [[2.77, 2.82, 6.78], [0.0, 0.01, 7.06], [2.72, 0.03, 6.79], [5.54, 2.87, 6.79], [1.34, 4.23, 8.73], [2.76, 5.6, 8.68], [-0.01, 2.8, 8.68], [4.12, 4.24, 8.71], [1.35, 1.45, 8.71], [4.15, 1.43, 8.7], [5.57, 0.02, 10.74], [2.78, 2.81, 10.74], [5.51, 2.84, 10.71], [2.75, 0.06, 10.71], [4.13, 1.45, 12.67], [-0.01, 2.79, 12.67], [2.77, 5.59, 12.67], [1.33, 1.46, 12.67], [4.11, 4.25, 12.67], [1.32, 4.25, 12.68], [2.76, 2.82, 14.64], [5.58, 0.01, 14.64], [2.74, 0.05, 14.64], [5.53, 2.85, 14.64], [1.32, 4.25, 16.61], [2.77, 5.59, 16.61], [-0.01, 2.79, 16.61], [4.11, 4.25, 16.61], [1.33, 1.46, 16.61], [4.13, 1.45, 16.62], [5.57, 0.02, 18.59], [2.77, 2.8, 18.59], [5.52, 2.84, 18.59], [2.75, 0.06, 18.59], [4.1, 1.47, 20.54], [5.55, 2.78, 20.51], [2.75, 5.57, 20.52], [1.3, 1.47, 20.59], [4.09, 4.27, 20.54], [1.32, 4.26, 20.57], [2.73, 2.82, 22.57], [0.0, 0.02, 22.59], [2.74, 0.06, 22.56], [5.42, 2.89, 22.5], [1.23, 4.31, 24.31], [2.89, 5.71, 24.42], [5.57, 3.04, 24.34], [4.04, 4.25, 24.53], [1.2, 1.52, 24.38], [4.19, 1.29, 24.62], [2.74, 8.41, 6.78], [-0.03, 5.6, 7.06], [2.69, 5.63, 6.79], [5.51, 8.46, 6.79], [1.31, 9.82, 8.73], [2.74, 11.19, 8.68], [-0.04, 8.4, 8.68], [4.09, 9.83, 8.71], [1.32, 7.04, 8.71], [4.12, 7.03, 8.7], [5.54, 5.61, 10.74], [2.75, 8.4, 10.74], [5.48, 8.43, 10.71], [2.72, 5.65, 10.71], [4.1, 7.04, 12.67], [-0.04, 8.39, 12.67], [2.74, 11.18, 12.67], [1.3, 7.05, 12.67], [4.08, 9.84, 12.67], [1.29, 9.84, 12.68], [2.73, 8.41, 14.64], [5.56, 5.6, 14.64], [2.71, 5.64, 14.64], [5.5, 8.44, 14.64], [1.29, 9.84, 16.61], [2.74, 11.18, 16.61], [-0.04, 8.39, 16.61], [4.08, 9.84, 16.61], [1.3, 7.05, 16.61], [4.1, 7.04, 16.62], [5.54, 5.62, 18.59], [2.75, 8.39, 18.59], [5.49, 8.44, 18.59], [2.72, 5.65, 18.59], [4.13, 7.06, 20.55], [5.54, 8.38, 20.49], [2.73, 11.17, 20.54], [1.31, 7.07, 20.52], [4.1, 9.85, 20.56], [1.31, 9.85, 20.56], [2.74, 8.42, 22.5], [-0.01, 5.69, 22.51], [2.69, 5.68, 22.53], [-0.01, 8.41, 22.52], [1.26, 9.85, 24.42], [2.75, 11.11, 24.46], [-0.03, 8.49, 24.35], [4.13, 9.82, 24.36], [1.3, 7.1, 24.63], [4.17, 7.0, 24.32], [2.71, 14.0, 6.78], [-0.06, 11.19, 7.06], [2.66, 11.22, 6.79], [5.48, 14.05, 6.79], [1.28, 15.41, 8.73], [2.79, 0.01, 8.68], [-0.07, 13.99, 8.68], [4.06, 15.42, 8.71], [1.29, 12.63, 8.71], [4.09, 12.62, 8.7], [5.51, 11.21, 10.74], [2.72, 13.99, 10.74], [5.46, 14.02, 10.71], [2.69, 11.24, 10.71], [4.08, 12.63, 12.67], [-0.07, 13.98, 12.67], [2.71, 16.77, 12.67], [1.27, 12.64, 12.67], [4.05, 15.44, 12.67], [1.27, 15.43, 12.68], [2.7, 14.0, 14.64], [5.53, 11.19, 14.64], [2.68, 11.23, 14.64], [5.47, 14.03, 14.64], [1.27, 15.43, 16.61], [2.71, 16.77, 16.61], [-0.07, 13.98, 16.61], [4.05, 15.44, 16.61], [1.27, 12.64, 16.61], [4.08, 12.63, 16.62], [5.51, 11.21, 18.59], [2.72, 13.99, 18.59], [5.46, 14.03, 18.59], [2.69, 11.24, 18.59], [4.08, 12.65, 20.54], [5.51, 13.95, 20.52], [2.7, 16.75, 20.53], [1.27, 12.66, 20.55], [4.05, 15.45, 20.57], [1.27, 15.44, 20.59], [2.71, 13.97, 22.55], [-0.06, 11.23, 22.58], [2.71, 11.24, 22.52], [5.45, 13.98, 22.55], [1.18, 15.43, 24.49], [2.79, 16.7, 24.43], [0.02, 13.97, 24.43], [3.99, 15.38, 24.43], [1.21, 12.61, 24.43], [3.98, 12.6, 24.6], [0.86, 8.01, 38.02], [4.54, 8.57, 37.34], [0.91, 10.04, 37.39], [3.74, 6.54, 37.4], [3.03, 10.25, 37.42], [1.72, 6.66, 36.51], [5.49, 9.44, 35.54], [3.48, 10.13, 35.17], [3.66, 6.02, 35.17], [2.67, 8.06, 34.82], [0.19, 6.22, 34.8], [0.69, 8.21, 33.88], [2.66, 5.34, 33.15], [0.67, 6.07, 32.6], [2.65, 7.52, 32.62], [1.69, 9.58, 32.3], [4.76, 7.73, 32.27], [5.27, 9.74, 31.42], [1.63, 6.88, 30.56], [5.22, 7.64, 30.05], [1.62, 9.07, 30.07], [4.37, 5.56, 29.84], [3.74, 9.32, 29.77], [2.44, 5.61, 28.78], [0.69, 8.39, 27.93], [4.22, 8.89, 27.64], [4.55, 4.91, 27.73], [3.55, 6.85, 27.18], [1.02, 4.88, 27.15], [1.53, 6.86, 26.52], [4.62, 2.41, 38.02], [2.7, 2.97, 37.34], [4.67, 4.45, 37.39], [1.91, 0.95, 37.4], [1.2, 4.66, 37.42], [5.47, 1.07, 36.51], [3.66, 3.85, 35.54], [1.64, 4.54, 35.17], [1.82, 0.43, 35.17], [0.84, 2.47, 34.82], [3.94, 0.63, 34.8], [4.45, 2.62, 33.88], [0.74, 16.53, 33.15], [4.43, 0.48, 32.6], [0.81, 1.93, 32.62], [5.44, 3.99, 32.3], [2.93, 2.14, 32.27], [3.43, 4.16, 31.45], [5.42, 1.28, 30.6], [3.4, 2.04, 30.07], [5.36, 3.48, 30.1], [2.52, 16.72, 29.86], [1.9, 3.73, 29.84], [0.68, 0.01, 28.84], [4.46, 2.77, 28.1], [2.39, 3.26, 27.75], [2.7, 16.13, 27.69], [1.71, 1.21, 27.2], [4.79, 16.27, 27.2], [0.14, 0.87, 25.78], [2.7, 13.6, 38.02], [0.78, 14.16, 37.34], [2.75, 15.63, 37.39], [-0.01, 12.13, 37.4], [4.87, 15.84, 37.42], [3.55, 12.25, 36.51], [1.73, 15.03, 35.54], [5.31, 15.72, 35.17], [5.49, 11.61, 35.17], [4.51, 13.65, 34.82], [2.02, 11.81, 34.8], [2.52, 13.8, 33.88], [4.5, 10.93, 33.15], [2.51, 11.66, 32.6], [4.48, 13.11, 32.62], [3.52, 15.17, 32.3], [1.0, 13.32, 32.27], [1.52, 15.33, 31.43], [3.49, 12.45, 30.57], [1.5, 13.2, 30.08], [3.48, 14.64, 30.09], [0.64, 11.12, 29.82], [0.02, 14.88, 29.82], [4.33, 11.23, 28.72], [2.62, 13.99, 28.0], [0.56, 14.5, 27.7], [0.82, 10.55, 27.68], [5.49, 12.51, 27.25], [2.86, 10.64, 27.02], [3.55, 12.75, 26.46]], "relaxed_positions_A": [[2.77, 2.82, 6.78], [0.0, 0.01, 7.06], [2.72, 0.03, 6.79], [5.54, 2.87, 6.79], [1.34, 4.23, 8.73], [2.76, 5.6, 8.68], [-0.01, 2.8, 8.68], [4.12, 4.24, 8.71], [1.35, 1.45, 8.71], [4.15, 1.43, 8.7], [5.57, 0.02, 10.74], [2.78, 2.81, 10.74], [5.51, 2.84, 10.71], [2.75, 0.06, 10.71], [4.13, 1.45, 12.67], [-0.01, 2.79, 12.67], [2.77, 5.59, 12.67], [1.33, 1.46, 12.67], [4.11, 4.25, 12.67], [1.32, 4.25, 12.68], [2.76, 2.82, 14.64], [5.58, 0.01, 14.64], [2.74, 0.05, 14.64], [5.53, 2.85, 14.64], [1.32, 4.25, 16.61], [2.77, 5.59, 16.61], [-0.01, 2.79, 16.61], [4.11, 4.25, 16.61], [1.33, 1.46, 16.61], [4.13, 1.45, 16.62], [5.57, 0.02, 18.59], [2.77, 2.8, 18.59], [5.52, 2.84, 18.59], [2.75, 0.06, 18.59], [4.09, 1.44, 20.54], [5.6, 2.82, 20.53], [2.81, 5.61, 20.54], [1.29, 1.45, 20.59], [4.07, 4.24, 20.53], [1.3, 4.23, 20.57], [2.74, 2.82, 22.59], [0.01, 0.02, 22.59], [2.73, 0.04, 22.57], [5.42, 2.88, 22.5], [1.24, 4.29, 24.31], [2.88, 5.71, 24.43], [5.58, 3.04, 24.35], [4.06, 4.25, 24.53], [1.19, 1.5, 24.39], [4.19, 1.27, 24.62], [2.74, 8.41, 6.78], [-0.03, 5.6, 7.06], [2.69, 5.63, 6.79], [5.51, 8.46, 6.79], [1.31, 9.82, 8.73], [2.74, 11.19, 8.68], [-0.04, 8.4, 8.68], [4.09, 9.83, 8.71], [1.32, 7.04, 8.71], [4.12, 7.03, 8.7], [5.54, 5.61, 10.74], [2.75, 8.4, 10.74], [5.48, 8.43, 10.71], [2.72, 5.65, 10.71], [4.1, 7.04, 12.67], [-0.04, 8.39, 12.67], [2.74, 11.18, 12.67], [1.3, 7.05, 12.67], [4.08, 9.84, 12.67], [1.29, 9.84, 12.68], [2.73, 8.41, 14.64], [5.56, 5.6, 14.64], [2.71, 5.64, 14.64], [5.5, 8.44, 14.64], [1.29, 9.84, 16.61], [2.74, 11.18, 16.61], [-0.04, 8.39, 16.61], [4.08, 9.84, 16.61], [1.3, 7.05, 16.61], [4.1, 7.04, 16.62], [5.54, 5.62, 18.59], [2.75, 8.39, 18.59], [5.49, 8.44, 18.59], [2.72, 5.65, 18.59], [4.1, 7.03, 20.54], [5.6, 8.42, 20.52], [2.78, 11.2, 20.56], [1.3, 7.05, 20.53], [4.08, 9.84, 20.55], [1.29, 9.82, 20.54], [2.75, 8.43, 22.52], [0.01, 5.7, 22.54], [2.7, 5.66, 22.52], [-0.03, 8.4, 22.51], [1.26, 9.83, 24.41], [2.77, 11.11, 24.48], [-0.01, 8.49, 24.38], [4.13, 9.84, 24.36], [1.31, 7.07, 24.55], [4.16, 7.0, 24.32], [2.71, 14.0, 6.78], [-0.06, 11.19, 7.06], [2.66, 11.22, 6.79], [5.48, 14.05, 6.79], [1.28, 15.41, 8.73], [2.79, 0.01, 8.68], [-0.07, 13.99, 8.68], [4.06, 15.42, 8.71], [1.29, 12.63, 8.71], [4.09, 12.62, 8.7], [5.51, 11.21, 10.74], [2.72, 13.99, 10.74], [5.46, 14.02, 10.71], [2.69, 11.24, 10.71], [4.08, 12.63, 12.67], [-0.07, 13.98, 12.67], [2.71, 16.77, 12.67], [1.27, 12.64, 12.67], [4.05, 15.44, 12.67], [1.27, 15.43, 12.68], [2.7, 14.0, 14.64], [5.53, 11.19, 14.64], [2.68, 11.23, 14.64], [5.47, 14.03, 14.64], [1.27, 15.43, 16.61], [2.71, 16.77, 16.61], [-0.07, 13.98, 16.61], [4.05, 15.44, 16.61], [1.27, 12.64, 16.61], [4.08, 12.63, 16.62], [5.51, 11.21, 18.59], [2.72, 13.99, 18.59], [5.46, 14.03, 18.59], [2.69, 11.24, 18.59], [4.06, 12.63, 20.53], [5.55, 13.98, 20.55], [2.74, 16.79, 20.55], [1.25, 12.64, 20.55], [4.02, 15.43, 20.56], [1.23, 15.42, 20.59], [2.7, 13.97, 22.57], [-0.04, 11.22, 22.59], [2.69, 11.22, 22.5], [5.43, 13.98, 22.56], [1.17, 15.42, 24.5], [2.78, 16.69, 24.45], [0.0, 13.96, 24.45], [3.98, 15.37, 24.44], [1.2, 12.6, 24.42], [3.95, 12.61, 24.59], [0.89, 7.99, 38.05], [4.56, 8.55, 37.37], [0.93, 10.03, 37.42], [3.76, 6.53, 37.43], [3.06, 10.24, 37.45], [1.74, 6.65, 36.54], [5.51, 9.43, 35.57], [3.5, 10.12, 35.2], [3.68, 6.0, 35.2], [2.7, 8.04, 34.85], [0.21, 6.21, 34.83], [0.71, 8.2, 33.91], [2.68, 5.33, 33.18], [0.7, 6.05, 32.63], [2.67, 7.51, 32.65], [1.71, 9.57, 32.33], [4.78, 7.72, 32.3], [5.29, 9.72, 31.43], [1.65, 6.88, 30.53], [5.24, 7.63, 30.06], [1.63, 9.06, 30.07], [4.38, 5.55, 29.85], [3.75, 9.32, 29.78], [2.43, 5.6, 28.78], [0.65, 8.41, 27.91], [4.19, 8.92, 27.63], [4.52, 4.91, 27.75], [3.51, 6.85, 27.17], [0.99, 4.95, 27.15], [1.47, 6.97, 26.49], [4.64, 2.4, 38.05], [2.72, 2.96, 37.37], [4.69, 4.44, 37.42], [1.93, 0.93, 37.43], [1.22, 4.64, 37.45], [5.49, 1.06, 36.54], [3.68, 3.84, 35.57], [1.66, 4.53, 35.2], [1.84, 0.41, 35.2], [0.86, 2.45, 34.85], [3.96, 0.61, 34.83], [4.47, 2.6, 33.91], [0.76, 16.51, 33.18], [4.45, 0.46, 32.63], [0.84, 1.91, 32.65], [5.46, 3.98, 32.33], [2.95, 2.13, 32.3], [3.45, 4.14, 31.47], [5.43, 1.27, 30.59], [3.41, 2.03, 30.09], [5.37, 3.47, 30.12], [2.52, 16.71, 29.89], [1.91, 3.71, 29.85], [0.69, 0.01, 28.84], [4.45, 2.77, 28.11], [2.39, 3.3, 27.73], [2.67, 16.13, 27.7], [1.71, 1.23, 27.19], [4.77, 16.28, 27.21], [0.12, 0.86, 25.77], [2.72, 13.58, 38.05], [0.8, 14.14, 37.37], [2.77, 15.62, 37.42], [0.01, 12.12, 37.43], [4.89, 15.83, 37.45], [3.57, 12.24, 36.54], [1.76, 15.02, 35.57], [5.33, 15.71, 35.2], [5.51, 11.6, 35.2], [4.53, 13.64, 34.85], [2.04, 11.8, 34.83], [2.55, 13.79, 33.91], [4.52, 10.92, 33.18], [2.53, 11.65, 32.63], [4.51, 13.1, 32.65], [3.54, 15.16, 32.33], [1.03, 13.31, 32.3], [1.55, 15.31, 31.46], [3.52, 12.44, 30.57], [1.53, 13.19, 30.09], [3.5, 14.64, 30.1], [0.65, 11.11, 29.83], [0.04, 14.87, 29.84], [4.31, 11.24, 28.72], [2.62, 13.99, 28.02], [0.59, 14.56, 27.7], [0.76, 10.58, 27.66], [5.49, 12.57, 27.21], [2.81, 10.65, 27.0], [3.5, 12.74, 26.5]], "largest_force_eV_per_A": 0.025}, "notes_on_the_results": {"warnings": ["The Fermi level has reached r²SCAN's own conduction band, whose carriers hold it back, so the barriers are less sure. The edges are read just behind the relaxed atoms."]}, "run_times": ["structure search with the learned potential PET-MAD and D3 (240 atoms): 657 s on 16 vCPUs (AMD EPYC).", "r²SCAN+rVV10 potentials and edges of a bulk crystal in our DFT code (10 atoms): 10 s on 16 vCPUs (AMD EPYC).", "HSE06 band edges of a bulk crystal in our DFT code (10 atoms): 11 s on 16 vCPUs (AMD EPYC).", "r²SCAN+rVV10 relaxation of a slab in our DFT code, 5 runs (90 to 240 atoms): 211 to 2,675 s each on 16 vCPUs (Intel Xeon).", "r²SCAN+rVV10 single point of a slab in our DFT code, 2 runs (240 atoms): 316 to 335 s each on 60 vCPUs (AMD EPYC, Intel Xeon).", "r²SCAN+rVV10 single point of a slab in our DFT code, 3 runs (90 to 150 atoms): 144 to 316 s each on 16 vCPUs (Intel Xeon)."]}